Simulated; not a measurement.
{"series": "Single impacts of Ar at 50 eV on α-quartz SiO₂(0001), along the normal, aimed at point 1 of an evenly scattered sequence", "what_changes": "the surface's ending or coverage, and with it the atoms at the aim", "about": "These values are gathered from the members' own records, and the series may have further members that aren't given here. A pair of members is compared in the methods that have both. The methods disagree on it if two put it in opposite orders, each by more than any stated margin, and it's otherwise too close to tell if one is within that margin. Signs are counted likewise. A percentage is null where the mean size is within the margin. Agreement between methods doesn't show that they're right.", "quantities": [{"quantity": "the share of its energy that the projectile takes away, in %", "methods_and_checks": ["Each value is from one trajectory of a neutral atom into a slab at rest, by Born–Oppenheimer dynamics in VASP in the functional that is named. It hasn't been checked against measurements. The periodic cells are small, which can change what leaves and the damage. Such cells were tested against much larger ones with Ar, on a learned potential. Where either cell lost an atom off its top, both lost as many in about 70%. The counts of broken bonds differed by 28% of their mean. Bonds are judged by distance."], "members": [{"member": "bare α-quartz SiO₂(0001), closed by siloxane bridges", "note": "In r²SCAN: The Ar is still trapped at the end, and once relaxed lies 1.7 Å beneath the host's top, 2.63 Å from the nearest O. Nothing leaves within 555 fs. Once relaxed, the slab's remaining atoms are within 0.4 Å of their places, and no bond between them is broken or new. Its own record lists a doubt.", "r²SCAN": 0.0}, {"member": "α-quartz SiO₂(0001) with 9.7 geminal silanols per nm²", "note": "In r²SCAN: The Ar hasn't left by the end, when it's 0.9 Å above the host's top, with 0.3 eV of kinetic energy. Once relaxed it lies 2.3 Å above the host's top, 3.25 Å from the nearest H. Nothing leaves within 569 fs. Once relaxed, atoms of the slab that have moved by over 1 Å: 1 Si and 2 O (the deepest began 3.9 Å beneath the host's top). The furthest move is 6.39 Å. Bonds between its remaining atoms that are broken: 2 Si–O. New ones: 2 Si–O (1.69 to 1.85 Å). Its own record lists a doubt."}, {"member": "α-quartz SiO₂(0001) with 9.7 geminal silanols per nm², after adding 2.8 HCl per nm²", "note": "In r²SCAN: The Ar is reflected, and keeps 1.39 eV (2.8% of its energy). Knocked off the top: HCl (loose before the impact) and HCl (loose before the impact). The impact reaches the slab's back, so the slab wasn't relaxed. Its own record lists a doubt.", "r²SCAN": 2.8}, {"member": "α-quartz SiO₂(0001) with 9.7 geminal silanols per nm², after adding 2.8 HF per nm²", "note": "In r²SCAN: The Ar hasn't left by the end, when it's 0.3 Å beneath the host's top, with 0.6 eV of kinetic energy. Once relaxed it lies 1.8 Å above the host's top, 2.99 Å from the nearest H. Knocked off the top: H₂O (loose before the impact). Once relaxed, atoms of the slab that have moved by over 1 Å: 2 Si, 5 O, 1 F and 7 H (the deepest began 3.7 Å beneath the host's top), of which 6 took a like atom's place (3 with no change of bonds, as when a group turns). The furthest move is 2.93 Å. Bonds between its remaining atoms that are broken: 3 Si–O. New ones: 3 Si–O (1.61 to 1.64 Å). Its own record lists a doubt."}, {"member": "α-quartz SiO₂(0001) with 9.7 geminal silanols per nm², after adding 5.6 HF per nm²", "note": "In r²SCAN: The Ar hasn't left by the end, when it's 2.2 Å beneath the host's top, with 0.1 eV of kinetic energy. Once relaxed it lies 1.1 Å above the host's top, 3.22 Å from the nearest H. Nothing leaves within 316 fs. Once relaxed, atoms of the slab that have moved by over 1 Å: 4 Si, 9 O, 1 F and 7 H (the deepest began 6.1 Å beneath the host's top), of which 3 took a like atom's place (1 with no change of bonds, as when a group turns). The furthest move is 5.02 Å. Bonds between its remaining atoms that are broken: 6 Si–O and 1 O–H. New ones: 6 Si–O, 1 O–O and 1 Si–H (1.46 to 1.75 Å). Its own record lists a doubt."}, {"member": "α-quartz SiO₂(0001) with 9.7 geminal silanols per nm², after 6.3 exchanges per nm² of OH for Cl", "note": "In r²SCAN: The Ar is still trapped at the end, and once relaxed lies 5.5 Å beneath the host's top, 2.45 Å from the nearest O. Nothing leaves within 447 fs. Once relaxed, the slab's remaining atoms are within 0.8 Å of their places, and no bond between them is broken or new. Its own record lists a doubt.", "r²SCAN": 0.0}, {"member": "α-quartz SiO₂(0001) with 9.7 geminal silanols per nm², after 6.3 exchanges per nm² of OH for F", "note": "In r²SCAN: The Ar is reflected, and keeps 1.10 eV (2.2% of its energy). Nothing else leaves within 471 fs. Once relaxed, atoms of the slab that have moved by over 1 Å: 5 H (the deepest began 0.2 Å beneath the host's top), of which 3 took a like atom's place (3 with no change of bonds, as when a group turns). The furthest move is 1.63 Å. Bonds between its remaining atoms that are broken: none. New ones: none. Its own record lists a doubt.", "r²SCAN": 2.2}, {"member": "α-quartz SiO₂(0001) with 9.7 geminal silanols per nm², after 9.7 exchanges per nm² of OH for Cl", "note": "In r²SCAN: The Ar hasn't left by the end, when it's 0.9 Å beneath the host's top, with 0.0 eV of kinetic energy. Nothing leaves within 616 fs. The impact reaches the slab's back, so the slab wasn't relaxed. Its own record lists a doubt.", "r²SCAN": 0.0}, {"member": "α-quartz SiO₂(0001) with 9.7 geminal silanols per nm², after 9.7 exchanges per nm² of OH for F", "note": "In r²SCAN: The Ar is reflected, and keeps 2.34 eV (4.7% of its energy). Nothing else leaves within 459 fs. Once relaxed, atoms of the slab that have moved by over 1 Å: 1 Si, 1 O and 2 F (the deepest began 1.8 Å beneath the host's top). The furthest move is 2.71 Å. Bonds between its remaining atoms that are broken: 1 Si–O. New ones: 2 Si–O (1.79 to 1.90 Å).", "r²SCAN": 4.7}]}, {"quantity": "the projectile's greatest depth beneath the top layer of Si atoms, in Å", "methods_and_checks": ["Each value is from one trajectory of a neutral atom into a slab at rest, by Born–Oppenheimer dynamics in VASP in the functional that is named. It hasn't been checked against measurements. That layer's height is the one above which the slab at rest has about one such atom per 30 Å²."], "members": [{"member": "bare α-quartz SiO₂(0001), closed by siloxane bridges", "note": "Its highest Si, which is bonded to 4 O, lies 0.0 Å above that layer, and its highest atom of any kind 0.6 Å. Its own record lists a doubt.", "r²SCAN": 3.83}, {"member": "α-quartz SiO₂(0001) with 9.7 geminal silanols per nm²", "note": "Its highest Si, which is bonded to 4 O, lies 0.0 Å above that layer, and its highest atom of any kind 1.0 Å. Its own record lists a doubt.", "r²SCAN": 1.21}, {"member": "α-quartz SiO₂(0001) with 9.7 geminal silanols per nm², after adding 2.8 HCl per nm²", "note": "Its highest Si, which is bonded to 4 O, lies 0.1 Å above that layer, and its highest atom of any kind 3.5 Å. Its own record lists a doubt.", "r²SCAN": 0.19}, {"member": "α-quartz SiO₂(0001) with 9.7 geminal silanols per nm², after adding 2.8 HF per nm²", "note": "Its highest Si, which is bonded to 4 O, lies 0.0 Å above that layer, and its highest atom of any kind 3.6 Å. Its own record lists a doubt.", "r²SCAN": 0.38}, {"member": "α-quartz SiO₂(0001) with 9.7 geminal silanols per nm², after adding 5.6 HF per nm²", "note": "Its highest Si, which is bonded to 2 O and 3 F, lies 0.2 Å above that layer, and its highest atom of any kind 4.4 Å. Its own record lists a doubt.", "r²SCAN": 1.25}, {"member": "α-quartz SiO₂(0001) with 9.7 geminal silanols per nm², after 6.3 exchanges per nm² of OH for Cl", "note": "Its highest Si, which is bonded to 1 Cl and 3 O, lies 0.1 Å above that layer, and its highest atom of any kind 3.9 Å. Its own record lists a doubt.", "r²SCAN": 5.09}, {"member": "α-quartz SiO₂(0001) with 9.7 geminal silanols per nm², after 6.3 exchanges per nm² of OH for F", "note": "Its highest Si, which is bonded to 3 O and 1 F, lies 0.1 Å above that layer, and its highest atom of any kind 1.3 Å. Its own record lists a doubt.", "r²SCAN": -0.02}, {"member": "α-quartz SiO₂(0001) with 9.7 geminal silanols per nm², after 9.7 exchanges per nm² of OH for Cl", "note": "Its highest Si, which is bonded to 2 Cl and 2 O, lies 0.9 Å above that layer, and its highest atom of any kind 2.5 Å. Its own record lists a doubt.", "r²SCAN": 2.81}, {"member": "α-quartz SiO₂(0001) with 9.7 geminal silanols per nm², after 9.7 exchanges per nm² of OH for F", "note": "Its highest Si, which is bonded to 2 O and 2 F, lies 0.0 Å above that layer, and its highest atom of any kind 1.3 Å.", "r²SCAN": 0.72}]}, {"quantity": "the greatest kinetic energy of any of the slab's atoms, in eV", "methods_and_checks": ["Each value is from one trajectory of a neutral atom into a slab at rest, by Born–Oppenheimer dynamics in VASP in the functional that is named. It hasn't been checked against measurements."], "members": [{"member": "bare α-quartz SiO₂(0001), closed by siloxane bridges", "note": "Its own record lists a doubt.", "r²SCAN": 11.71}, {"member": "α-quartz SiO₂(0001) with 9.7 geminal silanols per nm²", "note": "Its own record lists a doubt.", "r²SCAN": 16.29}, {"member": "α-quartz SiO₂(0001) with 9.7 geminal silanols per nm², after adding 2.8 HCl per nm²", "note": "Its own record lists a doubt.", "r²SCAN": 17.68}, {"member": "α-quartz SiO₂(0001) with 9.7 geminal silanols per nm², after adding 2.8 HF per nm²", "note": "Its own record lists a doubt.", "r²SCAN": 21.16}, {"member": "α-quartz SiO₂(0001) with 9.7 geminal silanols per nm², after adding 5.6 HF per nm²", "note": "Its own record lists a doubt.", "r²SCAN": 30.94}, {"member": "α-quartz SiO₂(0001) with 9.7 geminal silanols per nm², after 6.3 exchanges per nm² of OH for Cl", "note": "Its own record lists a doubt.", "r²SCAN": 10.15}, {"member": "α-quartz SiO₂(0001) with 9.7 geminal silanols per nm², after 6.3 exchanges per nm² of OH for F", "note": "Its own record lists a doubt.", "r²SCAN": 20.28}, {"member": "α-quartz SiO₂(0001) with 9.7 geminal silanols per nm², after 9.7 exchanges per nm² of OH for Cl", "note": "Its own record lists a doubt.", "r²SCAN": 23.19}, {"member": "α-quartz SiO₂(0001) with 9.7 geminal silanols per nm², after 9.7 exchanges per nm² of OH for F", "r²SCAN": 10.42}]}, {"quantity": "the potential energy at the step with the greatest force on the projectile, in eV", "methods_and_checks": ["Single points in VASP on structures from one r²SCAN trajectory for each member, counted from the slab at rest and the projectile far away. All the methods share those structures, and what an impact leaves is partly chance, so their agreement doesn't make a jump between members a trend. No such energy has been checked against a measurement."], "members": [{"member": "bare α-quartz SiO₂(0001), closed by siloxane bridges", "note": "Its own record lists a doubt.", "r²SCAN": 20.54, "r²SCAN+rVV10": 20.26, "PBEsol": 19.32, "RPBE": 21.23}, {"member": "α-quartz SiO₂(0001) with 9.7 geminal silanols per nm²", "note": "Its own record lists a doubt.", "r²SCAN": 17.17, "r²SCAN+rVV10": 16.97, "PBEsol": 16.36, "RPBE": 17.88}, {"member": "α-quartz SiO₂(0001) with 9.7 geminal silanols per nm², after adding 2.8 HCl per nm²", "note": "Its own record lists a doubt.", "r²SCAN": 14.89, "r²SCAN+rVV10": 14.72, "PBEsol": 14.23, "RPBE": 15.43}, {"member": "α-quartz SiO₂(0001) with 9.7 geminal silanols per nm², after adding 2.8 HF per nm²", "note": "Its own record lists a doubt.", "r²SCAN": 17.77, "r²SCAN+rVV10": 17.6, "PBEsol": 16.99, "RPBE": 18.41}, {"member": "α-quartz SiO₂(0001) with 9.7 geminal silanols per nm², after adding 5.6 HF per nm²", "note": "Its own record lists a doubt.", "r²SCAN": 17.69, "r²SCAN+rVV10": 17.53, "PBEsol": 16.83, "RPBE": 17.99}, {"member": "α-quartz SiO₂(0001) with 9.7 geminal silanols per nm², after 6.3 exchanges per nm² of OH for Cl", "note": "Its own record lists a doubt.", "r²SCAN": 12.52, "r²SCAN+rVV10": 12.28, "PBEsol": 11.88, "RPBE": 13.71}, {"member": "α-quartz SiO₂(0001) with 9.7 geminal silanols per nm², after 6.3 exchanges per nm² of OH for F", "note": "Its own record lists a doubt.", "r²SCAN": 17.69, "r²SCAN+rVV10": 17.57, "PBEsol": 17.03, "RPBE": 18.06}, {"member": "α-quartz SiO₂(0001) with 9.7 geminal silanols per nm², after 9.7 exchanges per nm² of OH for Cl", "note": "Its own record lists a doubt.", "r²SCAN": 20.18, "r²SCAN+rVV10": 19.98, "PBEsol": 19.26, "RPBE": 20.98}, {"member": "α-quartz SiO₂(0001) with 9.7 geminal silanols per nm², after 9.7 exchanges per nm² of OH for F", "r²SCAN": 23.64, "r²SCAN+rVV10": 23.39, "PBEsol": 22.44, "RPBE": 24.41}], "agreement": {"margin": 0.2, "all methods": {"on_each_member's_sign": {"agree": 9, "disagree": 0}, "on_each_pair's_order": {"agree": 30, "disagree": 0, "too_close_to_tell": 6}}, "r²SCAN+rVV10 against r²SCAN": {"on_each_member's_sign": {"agree": 9, "disagree": 0}, "on_each_pair's_order": {"agree": 33, "disagree": 0, "too_close_to_tell": 3}, "mean_difference": -0.199, "mean_absolute_difference_as_percent_of_the_mean_size": 1.1, "mean_absolute_difference_in_changes_between_members_as_percent_of_their_mean_size": 1.6}, "PBEsol against r²SCAN": {"on_each_member's_sign": {"agree": 9, "disagree": 0}, "on_each_pair's_order": {"agree": 32, "disagree": 0, "too_close_to_tell": 4}, "mean_difference": -0.861, "mean_absolute_difference_as_percent_of_the_mean_size": 4.8, "mean_absolute_difference_in_changes_between_members_as_percent_of_their_mean_size": 6.7}, "RPBE against r²SCAN": {"on_each_member's_sign": {"agree": 9, "disagree": 0}, "on_each_pair's_order": {"agree": 31, "disagree": 0, "too_close_to_tell": 5}, "mean_difference": 0.668, "mean_absolute_difference_as_percent_of_the_mean_size": 3.7, "mean_absolute_difference_in_changes_between_members_as_percent_of_their_mean_size": 8.0}}}, {"quantity": "the lasting energy of the relaxed slab and of all that left it, in eV", "methods_and_checks": ["Single points in VASP on structures from one r²SCAN trajectory for each member, counted from the slab at rest and the projectile far away. All the methods share those structures, and what an impact leaves is partly chance, so their agreement doesn't make a jump between members a trend. No such energy has been checked against a measurement. The periodic cells are small, which can change what leaves and the damage. Such cells were tested against much larger ones with Ar, on a learned potential. Where either cell lost an atom off its top, both lost as many in about 70%. The counts of broken bonds differed by 28% of their mean. Bonds are judged by distance."], "members": [{"member": "bare α-quartz SiO₂(0001), closed by siloxane bridges", "note": "Its own record lists a doubt.", "r²SCAN": 2.16, "r²SCAN+rVV10": 1.96, "PBEsol": 2.07, "RPBE": 3.03}, {"member": "α-quartz SiO₂(0001) with 9.7 geminal silanols per nm²", "note": "Its own record lists a doubt.", "r²SCAN": 9.84, "r²SCAN+rVV10": 9.71, "PBEsol": 9.42, "RPBE": 9.45}, {"member": "α-quartz SiO₂(0001) with 9.7 geminal silanols per nm², after adding 2.8 HCl per nm²", "note": "The impact reaches the slab's back, so the slab wasn't relaxed. Its own record lists a doubt."}, {"member": "α-quartz SiO₂(0001) with 9.7 geminal silanols per nm², after adding 2.8 HF per nm²", "note": "Its own record lists a doubt.", "r²SCAN": 2.34, "r²SCAN+rVV10": 2.35, "PBEsol": 2.71, "RPBE": 2.31}, {"member": "α-quartz SiO₂(0001) with 9.7 geminal silanols per nm², after adding 5.6 HF per nm²", "note": "Its own record lists a doubt.", "r²SCAN": 10.99, "r²SCAN+rVV10": 11.02, "PBEsol": 9.82, "RPBE": 10.03}, {"member": "α-quartz SiO₂(0001) with 9.7 geminal silanols per nm², after 6.3 exchanges per nm² of OH for Cl", "note": "Its own record lists a doubt.", "r²SCAN": 3.7, "r²SCAN+rVV10": 3.53, "PBEsol": 3.48, "RPBE": 4.39}, {"member": "α-quartz SiO₂(0001) with 9.7 geminal silanols per nm², after 6.3 exchanges per nm² of OH for F", "note": "Its own record lists a doubt.", "r²SCAN": 0.28, "r²SCAN+rVV10": 0.29, "PBEsol": 0.28, "RPBE": 0.22}, {"member": "α-quartz SiO₂(0001) with 9.7 geminal silanols per nm², after 9.7 exchanges per nm² of OH for Cl", "note": "The impact reaches the slab's back, so the slab wasn't relaxed. Its own record lists a doubt."}, {"member": "α-quartz SiO₂(0001) with 9.7 geminal silanols per nm², after 9.7 exchanges per nm² of OH for F", "r²SCAN": 4.03, "r²SCAN+rVV10": 4.0, "PBEsol": 3.56, "RPBE": 3.75}], "agreement": {"margin": 0.3, "all methods": {"on_each_member's_sign": {"agree": 6, "disagree": 0, "too_close_to_tell": 1}, "on_each_pair's_order": {"agree": 19, "disagree": 2}}, "r²SCAN+rVV10 against r²SCAN": {"on_each_member's_sign": {"agree": 6, "disagree": 0, "too_close_to_tell": 1}, "on_each_pair's_order": {"agree": 20, "disagree": 0, "too_close_to_tell": 1}, "mean_difference": -0.0686, "mean_absolute_difference_as_percent_of_the_mean_size": 1.7, "mean_absolute_difference_in_changes_between_members_as_percent_of_their_mean_size": 2.4}, "PBEsol against r²SCAN": {"on_each_member's_sign": {"agree": 6, "disagree": 0, "too_close_to_tell": 1}, "on_each_pair's_order": {"agree": 19, "disagree": 0, "too_close_to_tell": 2}, "mean_difference": -0.286, "mean_absolute_difference_as_percent_of_the_mean_size": 8.2, "mean_absolute_difference_in_changes_between_members_as_percent_of_their_mean_size": 12.0}, "RPBE against r²SCAN": {"on_each_member's_sign": {"agree": 6, "disagree": 0, "too_close_to_tell": 1}, "on_each_pair's_order": {"agree": 19, "disagree": 1, "too_close_to_tell": 1}, "mean_difference": -0.0229, "mean_absolute_difference_as_percent_of_the_mean_size": 9.8, "mean_absolute_difference_in_changes_between_members_as_percent_of_their_mean_size": 16.1}}}]}